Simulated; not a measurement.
{"property": "how strain changes a point defect's energies", "host": "wurtzite GaN", "formula": "GaN", "defect": "B on a site of Ga paired with an interstitial N", "symbol": "B_Ga–N_i", "method": "Plane-wave PAW DFT, in a supercell of 300 sites with one k-point at Γ, Gaussian smearing of 0.01 eV and no symmetry, at 0 K and without vibrations, dispersion or spin–orbit coupling. Each charge starts from its own lowest site, structure and spin, which a search of many sites, rebonded shapes and random moves had found in r²SCAN and HSE06, without strain and with an older build. HSE06 relaxed the atoms to 0.005 eV/Å without strain, and to 0.01 at each strain of the series. DD-r²SCAN and r²SCAN each moved the atoms again, without strain. Each method has its own lattice and elastic constants, and its cutoff's middle is 510 eV in HSE06, 570 eV in DD-r²SCAN and 570 eV in r²SCAN. DD-r²SCAN is a dielectric-dependent global hybrid on r²SCAN, whose 18.4% of exact exchange is the inverse of r²SCAN's optical permittivity. G₀W₀ gives only the slope of the host's gap, on r²SCAN's orbitals and lattice and among 6×6×2 k-points, and warned that its gap or screening isn't converged. Each relaxed cell was searched for lower electronic states, with an open shell's net spin held. A strained one starts from the unstrained structure and magnetic order, so another form may come lower under strain. Dipoles come from the stress less the perfect supercell's, averaged over the defect's own symmetry. Charged formation energies have Kumagai and Oba's correction, with r²SCAN's static permittivity and its slope in the strain. Their dipoles take the band edge's own slope, in place of the program's estimated offset.", "known_error": "Against measurements, and as a share of their mean size, HSE06 missed the volumes of 12 dopants in Si, Ge, GaAs and diamond by 20% on average, the pressure shifts of 16 levels in Si, Ge, GaAs and InP by 19%, and the traceless dipoles of 6 defects in Si and diamond by 26%, with every clear sign right. Most of those levels' shifts are largely the band's own. No other host was checked, and so no oxide or nitride.", "definitions": "Strain and stress are positive in tension. The conventional cell's a lies along x and its b in the plane of x and y, and tensors are listed as xx, yy, zz, yz, xz and xy. The elastic dipole is minus the formation energy's slope in the strain, with the atoms' chemical potentials fixed. The relaxation volume is that energy's slope in the pressure, where 1 Å³ is 6.24 meV/GPa. It's the crystal's change of volume at a fixed number of sites. An atom's listed neighbours are only its nearest, and may leave out bonds that are over about a tenth longer. A charged defect's values depend on where its electrons go, and have the Fermi level tied to the valence band's top unless they name the conduction band. Where a strain splits either edge, dipoles and slopes take its mean, while the series takes the highest valence state and the lowest conduction one. Under biaxial strain the crystal is a film on the named plane with a free face, and under uniaxial stress a bar along the named direction with free sides, both by linear elasticity. Slopes are for the printed orientation under each equivalent plane or direction. The series takes at each sign the one that lowers the energy most, as if the defect could turn. Each charge is oriented and turned by itself, so the difference of two charges' printed slopes needn't be a level's. The values hold only for the printed form and its copies under the host's symmetry. Any form on an unlike site or along an unlike bond (basal instead of along c, or the reverse) wasn't strained, though it can lie close in energy and have slopes of the other sign.", "notes": ["By the search it can also take the charge +2 and +3, at which it wasn't strained."], "host_crystal": {"space_group": "P6_3mc", "a_b_c_Å": {"HSE06": [3.185, 3.185, 5.178], "DD-r²SCAN": [3.171, 3.171, 5.157], "r²SCAN": [3.184, 3.184, 5.184]}, "volume_per_atom_Å3": {"HSE06": 11.37, "DD-r²SCAN": 11.23, "r²SCAN": 11.38}, "bulk_modulus_GPa": {"HSE06": 199, "DD-r²SCAN": 209, "r²SCAN": 196}, "elastic_constants_in_HSE06_GPa": {"C11": 368, "C12": 134, "C13": 96, "C33": 402, "C44": 101, "C66": 117}, "band_gap_eV": {"HSE06": 3.22, "DD-r²SCAN": 3.81, "r²SCAN": 2.37}, "gap_under_pressure_meV_per_GPa": {"HSE06": 38.6, "DD-r²SCAN": 37.6, "r²SCAN": 35.7, "G₀W₀": 46.2}, "dipole_to_add_per_unit_charge_for_the_conduction_band_in_HSE06_eV": [5.9, 5.9, 11.2, 0.0, 0.0, 0.0]}, "states": [{"charge": 1, "net_spin_μB": 2, "structure_in_HSE06": {"point_group_within_0.04_Å": "m", "in_words": "One B has 4 N at 1.60 to 1.65 Å, and lies 0.29 Å from a site of Ga, which in the perfect crystal has 4 neighbours at a mean 1.95 Å. One N has 1 N at 1.26 Å and 2 Ga at 1.97 Å, and lies 0.53 Å from a site of N, which in the perfect crystal has 4 neighbours at a mean 1.95 Å. One N has 1 N at 1.26 Å, 1 B at 1.61 Å and 1 Ga at 2.12 Å, and lies 0.75 Å from a site of N, which in the perfect crystal has 4 neighbours at a mean 1.95 Å. The host's other largest moves are N by 0.33 Å. The largest moments, in μB, are 0.75 on N and 0.69 on N.", "nearest_atoms_Å": ["B 1.14 -0.66 0.38", "N -1.07 0.62 0.07", "N -0.07 0.04 -0.44", "N 1.00 -2.16 -0.17", "N 2.37 0.22 -0.17", "N 0.92 -0.53 2.00", "Ga -0.77 2.52 0.49", "Ga -2.56 -0.59 0.49", "Ga -0.63 0.36 -2.46"]}, "Bader_charges_and_volumes_in_HSE06": "B +2.20 e and 1.9 Å³; N -0.71 e and 10.6 Å³; N -0.74 e and 10.4 Å³; the perfect host's Ga +1.69 e and 9.1 Å³; the perfect host's N -1.69 e and 13.7 Å³", "elastic_dipole_eV": {"HSE06": [6.2, -0.7, -6.5, 0.8, -1.4, -6.0], "DD-r²SCAN": [6.5, -0.5, -6.4, 0.9, -1.6, -6.1], "r²SCAN": [6.6, -0.2, -6.2, 0.9, -1.6, -5.8]}, "relaxation_volume_Å3": {"HSE06": -0.3, "DD-r²SCAN": -0.1, "r²SCAN": 0.1}, "relaxation_volume_with_the_Fermi_level_at_the_conduction_band_Å3": {"HSE06": 5.9, "DD-r²SCAN": 5.9, "r²SCAN": 5.8}, "slopes_of_the_formation_energy": {"meV_per_%_of_biaxial_strain": {"(0 0 1)": {"HSE06": -86, "DD-r²SCAN": -91, "r²SCAN": -93}}, "meV_per_%_of_strain_under_uniaxial_stress": {"[1 0 0], [0 1 0]": {"HSE06": -75, "DD-r²SCAN": -77, "r²SCAN": -76}, "[1 1 0]": {"HSE06": 62, "DD-r²SCAN": 62, "r²SCAN": 58}}}}, {"charge": 0, "net_spin_μB": 1, "structure_in_HSE06": {"point_group_within_0.04_Å": "m", "in_words": "One B has 4 N at 1.50 to 1.65 Å, and lies 0.35 Å from a site of Ga, which in the perfect crystal has 4 neighbours at a mean 1.95 Å. One N lies between the sites, with 1 N at 1.35 Å and 1 B at 1.50 Å. The host's other largest moves are N by 0.34 Å, N by 0.34 Å and Ga by 0.33 Å. The largest moments, in μB, are 0.53 on N and 0.21 on N.", "nearest_atoms_Å": ["B -0.65 0.38 0.00", "N 0.65 -0.38 0.00", "N 1.46 -0.84 -0.97", "N -0.66 0.38 1.65", "N -0.48 1.85 -0.69", "N -1.84 -0.51 -0.69", "Ga 1.08 -0.62 2.12"]}, "Bader_charges_and_volumes_in_HSE06": "B +2.20 e and 1.9 Å³; N -0.97 e and 10.1 Å³", "elastic_dipole_eV": {"HSE06": [4.6, -3.5, -7.3, 3.8, -6.7, -7.1], "DD-r²SCAN": [4.9, -3.4, -7.2, 3.9, -6.8, -7.2], "r²SCAN": [5.0, -3.1, -6.9, 3.8, -6.5, -7.0]}, "relaxation_volume_Å3": {"HSE06": -1.7, "DD-r²SCAN": -1.5, "r²SCAN": -1.4}, "slopes_of_the_formation_energy": {"meV_per_%_of_biaxial_strain": {"(0 0 1)": {"HSE06": -46, "DD-r²SCAN": -51, "r²SCAN": -52}}, "meV_per_%_of_strain_under_uniaxial_stress": {"[1 0 0], [0 1 0]": {"HSE06": -70, "DD-r²SCAN": -72, "r²SCAN": -71}, "[1 1 0]": {"HSE06": 92, "DD-r²SCAN": 93, "r²SCAN": 89}}}}, {"charge": -1, "net_spin_μB": 0, "structure_in_HSE06": {"point_group_within_0.1_Å": "m", "in_words": "One B has 1 N at 1.45 Å and 3 N at 1.64 to 1.69 Å, and lies 0.32 Å from a site of Ga, which in the perfect crystal has 4 neighbours at a mean 1.95 Å. One N lies between the sites, with 1 B at 1.45 Å, 1 N at 1.45 Å and 1 Ga at 1.99 Å. The host's other largest moves are Ga by 0.43 Å, N by 0.39 Å and N by 0.37 Å.", "nearest_atoms_Å": ["B -0.62 0.36 -0.02", "N 0.62 -0.36 0.03", "N 1.50 -0.86 -1.02", "N -0.72 0.42 1.61", "N -0.51 1.89 -0.75", "N -1.89 -0.50 -0.75", "Ga 1.05 -0.61 1.96"]}, "Bader_charges_and_volumes_in_HSE06": "B +2.19 e and 1.9 Å³; N -1.38 e and 10.9 Å³", "elastic_dipole_eV": {"HSE06": [5.4, -3.8, -5.6, 3.5, -6.1, -7.9], "DD-r²SCAN": [5.5, -3.7, -5.3, 3.5, -6.1, -8.0], "r²SCAN": [5.4, -3.6, -5.2, 3.4, -5.8, -7.8]}, "relaxation_volume_Å3": {"HSE06": -1.1, "DD-r²SCAN": -0.9, "r²SCAN": -0.9}, "relaxation_volume_with_the_Fermi_level_at_the_conduction_band_Å3": {"HSE06": -7.3, "DD-r²SCAN": -6.9, "r²SCAN": -6.6}, "slopes_of_the_formation_energy": {"meV_per_%_of_biaxial_strain": {"(0 0 1)": {"HSE06": -43, "DD-r²SCAN": -44, "r²SCAN": -43}}, "meV_per_%_of_strain_under_uniaxial_stress": {"[1 0 0], [0 1 0]": {"HSE06": -75, "DD-r²SCAN": -76, "r²SCAN": -74}, "[1 1 0]": {"HSE06": 106, "DD-r²SCAN": 108, "r²SCAN": 105}}}}], "levels": [{"transition": "(+1/0)", "above_the_valence_band_eV": {"HSE06": 1.44, "DD-r²SCAN": 1.7, "r²SCAN": 0.95}, "growth_of_its_distance_from_the_valence_band_meV_per_GPa": {"HSE06": -9, "DD-r²SCAN": -8, "r²SCAN": -9}, "growth_of_its_distance_from_the_conduction_band_meV_per_GPa": {"HSE06": 47, "DD-r²SCAN": 46, "r²SCAN": 44}}, {"transition": "(0/-1)", "above_the_valence_band_eV": {"HSE06": 2.48, "DD-r²SCAN": 2.74, "r²SCAN": 1.9}, "growth_of_its_distance_from_the_valence_band_meV_per_GPa": {"HSE06": 4, "DD-r²SCAN": 4, "r²SCAN": 3}, "growth_of_its_distance_from_the_conduction_band_meV_per_GPa": {"HSE06": 35, "DD-r²SCAN": 34, "r²SCAN": 33}}], "agreement_of_the_methods": "Each of the defect's volumes and slopes has 3 methods. Of the 16 that aren't close to zero, they agree on every sign, and their range is a median 5% of the largest size. They agree on the order of the charges' volumes.", "series_in_HSE06": {"hydrostatic_pressure": {"volume_change_%": [-1.5, 0.0, 1.5], "pressure_GPa": [3.09, 0.0, -2.88], "band_gap_eV": [3.341, 3.225, 3.11], "charge_+1": {"change_in_formation_energy_meV": [-7, 0, 5], "the_same_at_the_conduction_band_meV": [109, 0, -110], "mean_distance_from_B_to_its_4_nearest_N_Å": [1.609, 1.617, 1.624], "mean_distance_from_N_to_its_1_nearest_N_Å": [1.258, 1.259, 1.26]}, "charge_0": {"change_in_formation_energy_meV": [-33, 0, 30], "mean_distance_from_B_to_its_4_nearest_N_Å": [1.598, 1.606, 1.613], "mean_distance_from_N_to_its_1_nearest_N_Å": [1.346, 1.348, 1.35]}, "charge_-1": {"change_in_formation_energy_meV": [-22, 0, 18], "mean_distance_from_B_to_its_1_nearest_N_Å": [1.443, 1.445, 1.447], "mean_distance_from_N_to_its_1_nearest_B_Å": [1.443, 1.445, 1.447]}, "(+1/0)_above_the_valence_band_eV": [1.413, 1.438, 1.463], "(0/-1)_above_the_valence_band_eV": [2.489, 2.479, 2.467]}, "biaxial_strain_on_(0 0 1)": {"strain_%": [-2.0, -1.0, 0.0, 1.0, 2.0], "stress_GPa": [-9.77, -4.71, 0.0, 4.37, 8.4], "volume_change_per_unit_strain": 1.52, "band_gap_eV": [3.321, 3.282, 3.225, 3.094, 2.944], "rise_of_the_valence_top_beyond_its_mean_slope_meV": [15, 4, 0, 62, 137], "charge_+1": {"change_in_formation_energy_meV": [179, 88, 0, -25, -40], "the_same_at_the_conduction_band_meV": [275, 145, 0, -156, -321], "mean_distance_from_B_to_its_4_nearest_N_Å": [1.607, 1.612, 1.617, 1.622, 1.627], "mean_distance_from_N_to_its_1_nearest_N_Å": [1.255, 1.257, 1.259, 1.261, 1.262]}, "charge_0": {"change_in_formation_energy_meV": [69, 41, 0, -51, -112], "mean_distance_from_B_to_its_4_nearest_N_Å": [1.593, 1.599, 1.606, 1.612, 1.619], "mean_distance_from_N_to_its_1_nearest_N_Å": [1.349, 1.348, 1.348, 1.348, 1.348]}, "charge_-1": {"change_in_formation_energy_meV": [36, 30, 0, -111, -250], "mean_distance_from_B_to_its_1_nearest_N_Å": [1.44, 1.442, 1.445, 1.448, 1.451], "mean_distance_from_N_to_its_1_nearest_B_Å": [1.44, 1.442, 1.445, 1.448, 1.451]}, "(+1/0)_above_the_valence_band_eV": [1.328, 1.391, 1.438, 1.412, 1.366], "(0/-1)_above_the_valence_band_eV": [2.446, 2.468, 2.479, 2.419, 2.342]}, "uniaxial_stress_along_[1 0 0]_unless_another_is_named": {"strain_%": [-1.0, 0.0, 1.0], "stress_GPa": [-3.15, 0.0, 3.02], "volume_change_per_unit_strain": 0.52, "band_gap_eV": [3.206, 3.225, 3.166], "rise_of_the_valence_top_beyond_its_mean_slope_meV": [39, 0, 36], "charge_+1": {"direction": ["[1 1 0]", null, "[1 0 0]"], "change_in_formation_energy_meV": [-25, 0, -39], "the_same_at_the_conduction_band_meV": [-44, 0, -98], "mean_distance_from_B_to_its_4_nearest_N_Å": [1.614, 1.617, 1.618], "mean_distance_from_N_to_its_1_nearest_N_Å": [1.257, 1.259, 1.259]}, "charge_0": {"direction": ["[1 1 0]", null, "[1 0 0]"], "change_in_formation_energy_meV": [-94, 0, -72], "mean_distance_from_B_to_its_4_nearest_N_Å": [1.603, 1.606, 1.608], "mean_distance_from_N_to_its_1_nearest_N_Å": [1.348, 1.348, 1.348]}, "charge_-1": {"direction": ["[1 1 0]", null, "[1 0 0]"], "change_in_formation_energy_meV": [-148, 0, -114], "mean_distance_from_B_to_its_1_nearest_N_Å": [1.447, 1.445, 1.449], "mean_distance_from_N_to_its_1_nearest_B_Å": [1.447, 1.445, 1.449]}, "(+1/0)_above_the_valence_band_eV": [1.369, 1.438, 1.405], "(0/-1)_above_the_valence_band_eV": [2.426, 2.479, 2.437]}}, "run_times": ["HSE06 relaxation and search for lower states of the perfect supercell, in the DFT code (300 atoms): 44 s on one H100.", "HSE06 relaxation and search for lower states, in the DFT code, 3 runs (301 atoms): 1,887 to 2,219 s each on 32 vCPUs (AMD EPYC 9755).", "HSE06 relaxations and searches for lower states under strain of the perfect supercell, in the DFT code, 4 runs (300 atoms): 83 to 145 s each on one H200.", "HSE06 relaxations and searches for lower states under strain, in the DFT code, 3 runs (301 atoms): 6,051 to 12,804 s each on 32 vCPUs (AMD EPYC, Intel Xeon).", "DD-r²SCAN relaxation and search for lower states of the perfect supercell, in the DFT code (300 atoms): 58 s on one H200.", "DD-r²SCAN relaxation and search for lower states, in the DFT code, 3 runs (301 atoms): 63 to 82 s each on one H100.", "r²SCAN relaxation and search for lower states of the perfect supercell, in the DFT code (300 atoms): 103 s on 32 vCPUs (AMD EPYC).", "r²SCAN relaxation and search for lower states, in the DFT code, 3 runs (301 atoms): 240 to 496 s each on 32 vCPUs (Intel Xeon)."]}